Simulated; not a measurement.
{"formula": "CoPS", "space_group": "Pbca", "property": "effective masses", "method": {"name": "r²SCAN without spin–orbit coupling or phonons, as the bare bands' conductivity masses, averaged over each edge's carriers at 300 K", "program": "The DFT code and BoltzTraP2 26.3.1", "known_error": "We have no test on the edges of a gap that may lie between d levels, whose masses depend strongly on the functional."}, "notes": ["A carrier's mass is the harmonic mean over directions.", "The distance to the next band is the least at one k-point, among the states within 0.1 eV of the edge.", "Coordinates of k are in the reciprocal axes of the conventional cell.", "The remaining notes are on the crystal's structure and ground state.", "The gap in r²SCAN is typically 20 to 30% too narrow, by our tests."], "structure": {"cell": {"a": 5.404, "b": 5.462, "c": 10.826}, "sites": [["Co", "8c", 0.0051, 0.1845, 0.1256], ["P", "8c", 0.1204, 0.6862, 0.5684], ["S", "8c", 0.1156, 0.0767, 0.3233]], "relaxed_in": "r²SCAN", "starting_structure": "a guess, made by putting other elements into another crystal's structure, and relaxing or resizing it with learned potentials"}, "values": {"electron_mass_mₑ": 1.8, "electron_masses_by_direction_mₑ": {"along b": 1.1, "along c": 2.0, "along a": 3.7}, "electron_density_of_states_mass_mₑ": 2.4, "effective_density_of_conduction_states_at_300_K_per_cm3": 9.2e+19, "conduction_bottom_at": "Γ", "distance_to_the_next_conduction_band_eV": 0.08, "hole_mass_mₑ": 0.63, "hole_masses_by_direction_mₑ": {"along b": 0.4, "along c": 0.76, "along a": 1.1}, "hole_density_of_states_mass_mₑ": 1.5, "effective_density_of_valence_states_at_300_K_per_cm3": 4.8e+19, "valence_top_at": "near k = (0, 0.36, 0.23)", "distance_to_the_next_valence_band_eV": 0.07}, "ground_state": {"method": "r²SCAN", "program": "dft", "energy_above_hull_meV_per_atom": 0, "magnetic_order": "none"}, "run_times": {"this_property": ["r²SCAN single point with band energies, 6 runs (24 atoms, 36 k-points): from 9 s (bands at 42 k-points) to 30 s (bands at 256 k-points) on 16 vCPUs (AMD EPYC), summing to 2.2 min.", "r²SCAN single point with band energies (24 atoms, 36 k-points, bands at 2 k-points): 14 s on 4 vCPUs (AMD EPYC).", "BoltzTraP2, band interpolation and Boltzmann transport (24 atoms, 10 bands, 748 irreducible k-points): 16 s on 4 vCPUs (Intel Xeon).", "Together these used 38 vCPU-minutes."]}}